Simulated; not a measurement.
{"material": "P4₂/nmc ZrO₂(001) on Pbcn CaNb₂O₆(010)", "family": "junctions of semiconductors and insulators", "design": {"substrate": "CaNb2O6", "film": "ZrO2 P4_2/nmc", "fit": 1}, "method": "One abrupt interface between two stoichiometric slabs in vacuum, at 0 K, with the film strained to the substrate. Indices are on the axes of each space group's standard setting. Each crystal was relaxed beforehand in r²SCAN+rVV10 in VASP. The learned potential PET-MAD ranked its faces and endings, and with D3 chose the arrangement, and but for magnetic metals and some other magnets set the film's thinning and inner displacements and each slab's far face, which DFT holds as they are. r²SCAN+rVV10 in our DFT code (PAW, 480 eV, dipole correction) relaxed up to 6 Å on each side of the interface, and the same atoms of each slab alone, for up to three pairs of endings. The values are those of the pair with the highest work of separation less the cost of its two cuts, which is the potential's less what the bare slabs gain in DFT. Band edges are those of the unstrained bulk crystals in HSE06, plus any spin–orbit shift from r²SCAN in VASP, lined up by the atoms' potentials in each slab's middle, and followed to the interface along any field there.", "check_against_measurements": {"summary": "The valence offsets were compared with published measurements on 103 pairs, whatever face was measured, and the conduction offsets on 40, many of them derived from measured gaps. They were 0.91 and 0.93 eV off (root mean square). Half of the valence offsets were within 0.38 eV, but 19 missed by over 1 eV, and the worst by 3.9 eV. Sorted afterwards, those with a face that is said to be made neutral by a partly filled plane, or with a warning of a field, did no better than predicting no change, and those with a gap of over 6 eV were about 1.2 eV off. The work and the dipole are unchecked. About a fifth of the library was added after this comparison: most of its magnets, ordered alloys and semimetals, every crystal of over 24 atoms, and those with Pr, Nd or a noble gas.", "properties": {"valence offset": {"bar": "missed, with a mean error in a change of 0.92 eV, against a bar of 0.35 and 1.76 for predicting no change", "least_change_taken_as_resolved": "0.95 eV"}, "conduction offset": {"bar": "missed, with a mean error in a change of 0.70 eV, against a bar of 0.35 and 1.42 for predicting no change", "least_change_taken_as_resolved": "0.95 eV"}}}, "warnings": ["Only those faces of CaNb₂O₆ that have small cells were tried, so it may have one of lower energy.", "Nothing tests how far the two crystals would react in time, or whether this interface could be grown. Other faces, endings or oxygen contents can give very different values."], "substrate": {"formula": "CaNb2O6", "space_group": "Pbcn", "lattice_lengths_A": [14.981, 5.737, 5.206], "face": "(010)", "cells_in_the_ending": 1, "outer_planes_before_relaxing": "O₄, Nb₂O₂ at 0.5 Å, Ca₂ at 1.0 Å, Nb₂O₂ at 1.5 Å", "on_the_relaxed_bare_face": "each element's outermost atom lies at a depth of 0.0 Å for O, 1.0 Å for Ca and 1.0 Å for Nb", "hse06_gap_eV": 5.28, "r2scan_rvv10_gap_without_spin_orbit_coupling_eV": 4.18, "spin_orbit_coupling_included": true, "bare_ionisation_energy_eV": 8.64, "bare_electron_affinity_eV": 3.35}, "film": {"formula": "ZrO2", "space_group": "P4_2/nmc", "lattice_lengths_A": [3.596, 3.596, 5.201], "face": "(001)", "cells_in_the_ending": 1, "outer_planes_before_relaxing": "O, Zr at 1.0 Å, O at 2.1 Å, O at 2.6 Å", "on_the_relaxed_bare_face": "each element's outermost atom lies at a depth of 0.0 Å for O and 0.9 Å for Zr", "note": "The lattice lengths are the unstrained crystal's, and the bare levels the strained film's.", "hse06_gap_eV": 5.69, "r2scan_rvv10_gap_without_spin_orbit_coupling_eV": 4.58, "spin_orbit_coupling_included": true, "bare_ionisation_energy_eV": 8.87, "bare_electron_affinity_eV": 3.18}, "fit": "6 cells of ZrO₂(001) on 1 of CaNb₂O₆(010), with [110] along [001], in 78.0 Å² and 252 atoms; the film is strained by +2.4% and −1.8% in the plane and +0.2% along its normal", "values": {"valence_offset_eV": 0.17, "conduction_offset_eV": 0.58, "work_of_separation_J_per_m2": 2.46, "shortest_distance_across_A": 2.09, "interface_dipole_eV": 0.4, "alignment": "staggered (type II), with the lower conduction edge in CaNb₂O₆ and the higher valence edge in ZrO₂"}, "standard_errors": {}, "definitions": {"valence_offset_eV": "The film's valence edge less the substrate's.", "conduction_offset_eV": "The film's conduction edge less the substrate's.", "work_of_separation_J_per_m2": "The energy to part the interface into two relaxed slabs, with the film still strained.", "shortest_distance_across_A": "The shortest distance between an atom of the substrate and one of the film.", "interface_dipole_eV": "How far joining raises the film's levels against the substrate's, from where a common vacuum level puts them."}, "search": ["the learned potential PET-MAD, with D3's dispersion, relaxed 32 placings, and has a work of separation of 2.44 J/m² for this one", "CaNb₂O₆ ends, before relaxing and in one cell of its face, in O₄, Nb₂O₂ at 0.5 Å, Ca₂ at 1.0 Å, Nb₂O₂ at 1.5 Å", "ZrO₂ ends, before relaxing and in one cell of its face, in O, Zr at 1.0 Å, O at 2.1 Å, O at 2.6 Å"], "other_endings": [], "bonding": "shortest distance across 2.09 Å (O–Nb, the film's atom first); contacts within 1.17 times their covalent radii and 0.7 Å of both atoms' shortest: O–Nb 5.1 per nm² at 2.09–2.17 Å, Zr–O 12.8 per nm² at 2.27–2.73 Å, O–Ca 5.1 per nm² at 2.34–2.69 Å", "structure": {"cell_A": [[5.206, 0.0, 0.0], [0.0, 14.981, 0.0], [0.0, 0.0, 51.2]], "symbols": "O O O O O O Nb Nb Ca Ca Nb Nb O O O O O O O O O O O O Nb Nb Ca Ca Nb Nb O O O O O O O O O O O O Nb Nb Ca Ca Nb Nb O O O O O O O O O O O O Nb Nb Ca Ca Nb Nb O O O O O O O O O O O O Nb Nb Ca Ca Nb Nb O O O O O O O O O O O O Nb Nb Ca Ca Nb Nb O O O O O O O O O O O O Nb Nb Ca Ca Nb Nb O O O O O O O Zr O O Zr O O Zr O O Zr O O Zr O O Zr O O Zr O O Zr O O Zr O O Zr O O Zr O O Zr O O Zr O O Zr O O Zr O O Zr O O Zr O O Zr O O Zr O O Zr O O Zr O O Zr O O Zr O O Zr O O Zr O O Zr O O Zr O O Zr O O Zr O O Zr O O Zr O O Zr O O Zr O O Zr O O Zr O O Zr O O Zr O O Zr O O Zr O O Zr O O Zr O O Zr O", "substrate_atoms": 126, "positions_from_the_learned_potential_A": [[2.27, 13.39, 6.75], [0.32, 1.59, 6.75], [3.01, 8.97, 6.99], [4.8, 6.01, 6.99], [4.85, 11.35, 7.19], [2.95, 3.64, 7.19], [1.14, 12.49, 7.78], [1.45, 2.49, 7.77], [1.3, 7.49, 7.76], [3.9, 14.98, 7.95], [3.77, 10.05, 8.17], [4.03, 4.93, 8.18], [2.17, 11.18, 8.69], [0.43, 3.8, 8.69], [0.38, 13.77, 8.79], [2.22, 1.21, 8.79], [0.05, 9.01, 8.83], [2.56, 5.98, 8.84], [5.18, 6.03, 9.68], [2.63, 8.95, 9.68], [4.76, 1.37, 9.81], [3.04, 13.61, 9.81], [3.14, 3.83, 10.08], [4.67, 11.15, 10.08], [1.46, 5.07, 10.39], [1.15, 9.91, 10.39], [1.3, 14.98, 10.59], [3.9, 7.49, 10.91], [4.15, 2.49, 11.07], [3.66, 12.5, 11.07], [0.61, 3.67, 11.42], [2.0, 11.31, 11.42], [2.09, 6.21, 11.61], [0.51, 8.78, 11.61], [2.68, 1.48, 11.78], [5.13, 13.5, 11.78], [2.54, 13.5, 12.55], [0.06, 1.48, 12.55], [3.09, 8.82, 12.7], [4.72, 6.16, 12.7], [4.56, 11.34, 12.95], [3.25, 3.64, 12.95], [1.04, 12.51, 13.24], [1.56, 2.47, 13.24], [1.3, 7.49, 13.45], [3.9, 0.0, 13.74], [3.64, 9.96, 13.96], [4.16, 5.02, 13.96], [1.96, 11.13, 14.24], [0.65, 3.85, 14.24], [0.49, 13.65, 14.49], [2.11, 1.33, 14.49], [5.15, 8.97, 14.64], [2.66, 6.01, 14.64], [0.06, 6.01, 15.42], [2.54, 8.97, 15.42], [4.72, 1.33, 15.57], [3.09, 13.65, 15.57], [3.25, 3.85, 15.82], [4.56, 11.13, 15.82], [1.56, 5.02, 16.11], [1.04, 9.96, 16.11], [1.3, 0.0, 16.32], [3.9, 7.49, 16.61], [4.16, 2.47, 16.82], [3.64, 12.51, 16.82], [0.65, 3.64, 17.11], [1.96, 11.34, 17.11], [2.11, 6.16, 17.36], [0.49, 8.82, 17.36], [2.66, 1.48, 17.51], [5.15, 13.5, 17.51], [2.54, 13.5, 18.29], [0.06, 1.48, 18.29], [3.09, 8.82, 18.44], [4.72, 6.16, 18.44], [4.56, 11.34, 18.69], [3.25, 3.64, 18.69], [1.04, 12.51, 18.97], [1.56, 2.47, 18.97], [1.3, 7.49, 19.19], [3.9, 0.0, 19.48], [3.64, 9.96, 19.69], [4.16, 5.02, 19.69], [1.96, 11.13, 19.98], [0.65, 3.85, 19.98], [0.49, 13.65, 20.23], [2.11, 1.33, 20.23], [5.15, 8.97, 20.38], [2.66, 6.01, 20.38], [0.08, 6.02, 21.15], [2.53, 8.97, 21.14], [4.73, 1.31, 21.33], [3.09, 13.66, 21.33], [3.28, 3.84, 21.52], [4.54, 11.14, 21.53], [1.57, 5.04, 21.83], [1.04, 9.96, 21.84], [1.31, 14.97, 22.09], [3.91, 7.51, 22.32], [4.19, 2.5, 22.55], [3.63, 12.49, 22.57], [0.69, 3.63, 22.84], [1.92, 11.34, 22.86], [2.14, 6.17, 23.08], [0.48, 8.82, 23.08], [2.75, 1.45, 23.32], [5.07, 13.53, 23.32], [2.42, 13.46, 24.02], [0.19, 1.51, 24.03], [3.09, 8.82, 24.11], [4.75, 6.19, 24.07], [4.58, 11.27, 24.31], [3.24, 3.71, 24.27], [1.0, 12.43, 24.76], [1.62, 2.54, 24.73], [1.3, 7.52, 24.88], [3.91, 14.97, 25.07], [3.68, 9.9, 25.43], [4.13, 5.1, 25.34], [2.0, 11.11, 25.77], [0.62, 3.91, 25.69], [0.31, 13.54, 26.05], [2.32, 1.49, 26.08], [5.03, 8.73, 26.17], [2.78, 6.24, 26.11], [4.96, 13.89, 44.45], [1.05, 0.16, 43.51], [4.96, 1.41, 42.58], [4.95, 13.89, 41.83], [3.64, 0.15, 40.87], [4.95, 1.39, 39.87], [4.96, 13.87, 39.25], [1.04, 0.14, 38.25], [4.95, 1.39, 37.22], [4.95, 13.88, 36.67], [3.65, 0.14, 35.64], [4.95, 1.39, 34.61], [4.95, 13.87, 34.06], [1.04, 0.14, 33.03], [4.96, 1.41, 32.05], [5.01, 13.89, 31.44], [3.65, 0.16, 30.51], [4.96, 1.37, 29.51], [0.06, 13.78, 28.78], [1.29, 14.96, 27.64], [5.0, 1.1, 26.83], [4.96, 8.9, 44.45], [1.05, 10.15, 43.51], [4.96, 11.4, 42.58], [4.95, 8.9, 41.83], [3.64, 10.14, 40.87], [4.95, 11.38, 39.87], [4.96, 8.87, 39.25], [1.04, 10.13, 38.25], [4.95, 11.38, 37.22], [4.95, 8.88, 36.67], [3.65, 10.13, 35.64], [4.95, 11.38, 34.61], [4.95, 8.88, 34.06], [1.04, 10.13, 33.03], [5.02, 11.42, 32.04], [4.93, 8.87, 31.44], [3.61, 10.08, 30.4], [4.95, 11.34, 29.48], [4.94, 8.82, 28.81], [1.06, 10.02, 27.75], [4.67, 11.1, 26.93], [2.36, 11.4, 44.45], [3.66, 12.65, 43.51], [2.36, 13.9, 42.58], [2.35, 11.4, 41.83], [1.03, 12.64, 40.87], [2.35, 13.87, 39.87], [2.35, 11.37, 39.25], [3.65, 12.63, 38.25], [2.35, 13.88, 37.22], [2.35, 11.38, 36.67], [1.04, 12.63, 35.64], [2.35, 13.87, 34.61], [2.35, 11.38, 34.06], [3.65, 12.63, 33.03], [2.38, 13.9, 32.03], [2.41, 11.39, 31.42], [1.08, 12.62, 30.41], [2.59, 13.75, 29.46], [2.3, 11.37, 28.68], [3.8, 12.61, 27.95], [2.81, 13.91, 26.82], [4.96, 3.91, 44.45], [1.05, 5.16, 43.51], [4.96, 6.41, 42.58], [4.95, 3.91, 41.83], [3.64, 5.14, 40.87], [4.95, 6.38, 39.87], [4.96, 3.88, 39.25], [1.04, 5.14, 38.25], [4.95, 6.39, 37.22], [4.95, 3.89, 36.67], [3.65, 5.14, 35.64], [4.95, 6.38, 34.61], [4.95, 3.88, 34.06], [1.04, 5.14, 33.03], [4.92, 6.37, 32.02], [5.02, 3.92, 31.35], [3.63, 5.21, 30.47], [4.93, 6.36, 29.4], [0.22, 3.64, 28.56], [1.53, 4.89, 27.64], [0.03, 6.11, 26.8], [2.36, 6.4, 44.45], [3.66, 7.65, 43.51], [2.36, 8.9, 42.58], [2.35, 6.4, 41.83], [1.03, 7.64, 40.87], [2.35, 8.88, 39.87], [2.35, 6.38, 39.25], [3.65, 7.63, 38.25], [2.35, 8.88, 37.22], [2.35, 6.39, 36.67], [1.04, 7.63, 35.64], [2.35, 8.88, 34.61], [2.35, 6.38, 34.06], [3.65, 7.63, 33.03], [2.35, 8.89, 32.02], [2.3, 6.41, 31.44], [1.0, 7.65, 30.38], [2.25, 8.92, 29.42], [2.41, 6.35, 28.77], [3.88, 7.42, 27.71], [2.54, 8.86, 26.84], [2.36, 1.41, 44.45], [3.66, 2.66, 43.51], [2.36, 3.91, 42.58], [2.35, 1.41, 41.83], [1.03, 2.65, 40.87], [2.35, 3.88, 39.87], [2.35, 1.38, 39.25], [3.65, 2.64, 38.25], [2.35, 3.89, 37.22], [2.35, 1.39, 36.67], [1.04, 2.64, 35.64], [2.35, 3.88, 34.61], [2.35, 1.39, 34.06], [3.65, 2.64, 33.03], [2.39, 3.93, 32.01], [2.36, 1.43, 31.46], [1.11, 2.68, 30.36], [2.63, 3.8, 29.4], [2.4, 1.27, 28.82], [3.91, 2.35, 27.9], [3.15, 3.92, 26.87]], "relaxed_positions_A": [[2.27, 13.39, 6.75], [0.32, 1.59, 6.75], [3.01, 8.97, 6.99], [4.8, 6.01, 6.99], [4.85, 11.35, 7.19], [2.95, 3.64, 7.19], [1.14, 12.49, 7.78], [1.45, 2.49, 7.77], [1.3, 7.49, 7.76], [3.9, 14.98, 7.95], [3.77, 10.05, 8.17], [4.03, 4.93, 8.18], [2.17, 11.18, 8.69], [0.43, 3.8, 8.69], [0.38, 13.77, 8.79], [2.22, 1.21, 8.79], [0.05, 9.01, 8.83], [2.56, 5.98, 8.84], [5.18, 6.03, 9.68], [2.63, 8.95, 9.68], [4.76, 1.37, 9.81], [3.04, 13.61, 9.81], [3.14, 3.83, 10.08], [4.67, 11.15, 10.08], [1.46, 5.07, 10.39], [1.15, 9.91, 10.39], [1.3, 14.98, 10.59], [3.9, 7.49, 10.91], [4.15, 2.49, 11.07], [3.66, 12.5, 11.07], [0.61, 3.67, 11.42], [2.0, 11.31, 11.42], [2.09, 6.21, 11.61], [0.51, 8.78, 11.61], [2.68, 1.48, 11.78], [5.13, 13.5, 11.78], [2.54, 13.5, 12.55], [0.06, 1.48, 12.55], [3.09, 8.82, 12.7], [4.72, 6.16, 12.7], [4.56, 11.34, 12.95], [3.25, 3.64, 12.95], [1.04, 12.51, 13.24], [1.56, 2.47, 13.24], [1.3, 7.49, 13.45], [3.9, 0.0, 13.74], [3.64, 9.96, 13.96], [4.16, 5.02, 13.96], [1.96, 11.13, 14.24], [0.65, 3.85, 14.24], [0.49, 13.65, 14.49], [2.11, 1.33, 14.49], [5.15, 8.97, 14.64], [2.66, 6.01, 14.64], [0.06, 6.01, 15.42], [2.54, 8.97, 15.42], [4.72, 1.33, 15.57], [3.09, 13.65, 15.57], [3.25, 3.85, 15.82], [4.56, 11.13, 15.82], [1.56, 5.02, 16.11], [1.04, 9.96, 16.11], [1.3, 0.0, 16.32], [3.9, 7.49, 16.61], [4.16, 2.47, 16.82], [3.64, 12.51, 16.82], [0.65, 3.64, 17.11], [1.96, 11.34, 17.11], [2.11, 6.16, 17.36], [0.49, 8.82, 17.36], [2.66, 1.48, 17.51], [5.15, 13.5, 17.51], [2.54, 13.5, 18.29], [0.06, 1.48, 18.29], [3.09, 8.82, 18.44], [4.72, 6.16, 18.44], [4.56, 11.34, 18.69], [3.25, 3.64, 18.69], [1.04, 12.51, 18.97], [1.56, 2.47, 18.97], [1.3, 7.49, 19.19], [3.9, 0.0, 19.48], [3.64, 9.96, 19.69], [4.16, 5.02, 19.69], [1.96, 11.13, 19.98], [0.65, 3.85, 19.98], [0.49, 13.65, 20.23], [2.11, 1.33, 20.23], [5.15, 8.97, 20.38], [2.66, 6.01, 20.38], [0.07, 6.01, 21.15], [2.53, 8.97, 21.15], [4.73, 1.32, 21.33], [3.09, 13.65, 21.34], [3.26, 3.83, 21.52], [4.55, 11.14, 21.53], [1.57, 5.03, 21.84], [1.03, 9.96, 21.84], [1.3, 14.97, 22.1], [3.91, 7.51, 22.32], [4.19, 2.5, 22.55], [3.62, 12.48, 22.58], [0.67, 3.64, 22.84], [1.93, 11.33, 22.86], [2.14, 6.17, 23.09], [0.48, 8.82, 23.09], [2.75, 1.45, 23.32], [5.07, 13.53, 23.32], [2.42, 13.46, 24.03], [0.18, 1.51, 24.03], [3.1, 8.83, 24.12], [4.74, 6.18, 24.08], [4.59, 11.27, 24.31], [3.22, 3.71, 24.27], [0.99, 12.43, 24.77], [1.62, 2.54, 24.74], [1.3, 7.52, 24.89], [3.91, 14.98, 25.07], [3.68, 9.9, 25.44], [4.13, 5.09, 25.35], [2.01, 11.12, 25.77], [0.6, 3.9, 25.69], [0.31, 13.54, 26.05], [2.31, 1.48, 26.07], [5.02, 8.73, 26.19], [2.78, 6.24, 26.12], [4.98, 13.9, 44.46], [1.07, 0.17, 43.51], [4.98, 1.42, 42.59], [4.97, 13.9, 41.84], [3.65, 0.15, 40.87], [4.97, 1.39, 39.88], [4.97, 13.87, 39.25], [1.06, 0.15, 38.25], [4.97, 1.39, 37.22], [4.97, 13.88, 36.68], [3.66, 0.14, 35.65], [4.97, 1.39, 34.61], [4.97, 13.87, 34.07], [1.06, 0.15, 33.04], [4.97, 1.4, 32.05], [5.01, 13.88, 31.45], [3.67, 0.16, 30.51], [4.98, 1.37, 29.51], [0.05, 13.79, 28.79], [1.3, 14.96, 27.66], [5.0, 1.1, 26.84], [4.98, 8.9, 44.46], [1.07, 10.15, 43.51], [4.98, 11.4, 42.59], [4.97, 8.9, 41.84], [3.65, 10.14, 40.87], [4.97, 11.38, 39.88], [4.97, 8.87, 39.25], [1.06, 10.13, 38.25], [4.97, 11.38, 37.22], [4.97, 8.88, 36.68], [3.66, 10.13, 35.65], [4.97, 11.38, 34.61], [4.97, 8.88, 34.07], [1.06, 10.13, 33.04], [5.02, 11.4, 32.04], [4.94, 8.87, 31.45], [3.62, 10.07, 30.4], [4.95, 11.34, 29.48], [4.92, 8.82, 28.83], [1.04, 10.02, 27.77], [4.68, 11.11, 26.92], [2.37, 11.4, 44.46], [3.67, 12.65, 43.51], [2.37, 13.9, 42.59], [2.37, 11.4, 41.84], [1.05, 12.64, 40.87], [2.37, 13.87, 39.88], [2.37, 11.37, 39.25], [3.66, 12.63, 38.25], [2.36, 13.88, 37.22], [2.36, 11.38, 36.68], [1.06, 12.63, 35.65], [2.37, 13.87, 34.61], [2.37, 11.38, 34.07], [3.66, 12.63, 33.04], [2.39, 13.9, 32.02], [2.42, 11.39, 31.42], [1.08, 12.62, 30.41], [2.59, 13.75, 29.46], [2.3, 11.37, 28.68], [3.79, 12.61, 27.96], [2.8, 13.9, 26.82], [4.98, 3.91, 44.46], [1.07, 5.16, 43.51], [4.98, 6.41, 42.59], [4.97, 3.91, 41.84], [3.65, 5.15, 40.87], [4.97, 6.38, 39.88], [4.97, 3.88, 39.25], [1.06, 5.14, 38.25], [4.97, 6.39, 37.22], [4.97, 3.89, 36.68], [3.66, 5.14, 35.65], [4.97, 6.38, 34.61], [4.97, 3.89, 34.07], [1.06, 5.14, 33.04], [4.92, 6.36, 32.02], [5.03, 3.91, 31.35], [3.65, 5.21, 30.48], [4.95, 6.35, 29.39], [0.22, 3.65, 28.57], [1.54, 4.9, 27.65], [0.03, 6.11, 26.8], [2.37, 6.41, 44.46], [3.67, 7.66, 43.51], [2.37, 8.91, 42.59], [2.37, 6.41, 41.84], [1.05, 7.64, 40.87], [2.37, 8.88, 39.88], [2.37, 6.38, 39.25], [3.66, 7.64, 38.25], [2.36, 8.88, 37.22], [2.36, 6.39, 36.68], [1.06, 7.64, 35.65], [2.37, 8.88, 34.61], [2.37, 6.38, 34.07], [3.66, 7.64, 33.04], [2.36, 8.89, 32.01], [2.31, 6.4, 31.45], [1.01, 7.64, 30.4], [2.23, 8.92, 29.42], [2.43, 6.35, 28.79], [3.88, 7.42, 27.71], [2.53, 8.86, 26.84], [2.37, 1.41, 44.46], [3.67, 2.66, 43.51], [2.37, 3.91, 42.59], [2.37, 1.41, 41.84], [1.05, 2.65, 40.87], [2.37, 3.89, 39.88], [2.37, 1.38, 39.25], [3.66, 2.64, 38.25], [2.36, 3.89, 37.22], [2.36, 1.39, 36.68], [1.06, 2.64, 35.65], [2.37, 3.89, 34.61], [2.37, 1.39, 34.07], [3.66, 2.64, 33.04], [2.4, 3.93, 32.01], [2.37, 1.42, 31.47], [1.13, 2.67, 30.36], [2.64, 3.79, 29.4], [2.41, 1.27, 28.83], [3.92, 2.36, 27.91], [3.13, 3.9, 26.86]], "largest_force_eV_per_A": 0.014}, "run_times": ["structure search with the learned potential PET-MAD and D3 (252 atoms): 576 s on 16 vCPUs (AMD EPYC).", "r²SCAN+rVV10 potentials and edges of a bulk crystal in our DFT code, 2 runs (6 to 36 atoms): 4 to 12 s each on 16 vCPUs (AMD EPYC).", "HSE06 band edges of a bulk crystal in our DFT code (36 atoms): 21 s on 60 vCPUs (AMD EPYC).", "HSE06 band edges of a bulk crystal in our DFT code (6 atoms): 6 s on 16 vCPUs (AMD EPYC).", "r²SCAN+rVV10 relaxation of a slab in our DFT code, 3 runs (126 to 252 atoms): 176 to 1,409 s each on 16 vCPUs (Intel Xeon).", "r²SCAN+rVV10 single point of a slab in our DFT code, 3 runs (126 to 252 atoms): 93 to 414 s each on 16 vCPUs (Intel Xeon)."]}